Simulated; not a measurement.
{"formula": "La6Mg23Bi", "space_group": "Fm-3m", "property": "orbital make-up of the electronic states", "method": {"name": "r²SCAN, with Löwdin's projections of the states", "program": "our DFT code", "known_error": "In our tests on 61 crystals, our DFT code and VASP agreed within 0.05 eV on a centre and 1 point on a share nine times in ten, but another choice of orbitals often changes a share by 10 to 60% of itself, and typically moves a centre by 0.1 eV, or by 0.3 for an early metal's d and 0.7 for a metal's p."}, "notes": ["Our DFT code projects the states on free atoms' orbitals, made orthogonal by Löwdin's method, and our own script averages over energy, so counts and shares are approximate.", "A shell's centre is the mean energy of the middle 80% of its filled states, over all its element's atoms, and its marks are the means around their 10% and 90% points. Its count includes its share of the bonds, so a formally empty shell has one too.", "Energies are from the Fermi level, and states are counted down to −12 eV, or −17 for La 5d, Bi 6s and Bi 6p. A shell may have gaps between its marks, so its centre is a mean and needn't be a level. Weight in a distant band can pull a mark far out, and the centre too.", "Densities of states are of both spins, and are converged to about 5%, except beside narrow peaks and in dips. Those at the Fermi level are averaged over about 0.1 eV, so beside a steep edge they take in its tail.", "The d shell of La is wide enough to take in part of the neighbours' states, so its weight in the filled states and at the Fermi level can be too high.", "The f shell of La is empty in the free atom, so its count is mixed in from other states, and its weight in the filled states and at the Fermi level depends much on the projection.", "These states are calculated without spin–orbit coupling, which would split Bi 6p."], "caution": "Some of these results are doubtful; see the notes after them.", "structure": {"cell": {"a": 14.729}, "sites": [["La", "24e", 0.2801, 0, 0], ["Mg", "4a", 0, 0, 0], ["Mg", "24d", 0, 0.25, 0.25], ["Mg", "32f", 0.1243, 0.1243, 0.1243], ["Mg", "32f", 0.3284, 0.3284, 0.3284], ["Bi", "4b", 0.5, 0.5, 0.5]], "relaxed_in": "r²SCAN", "starting_structure": "a guess, made by putting other elements into another crystal's structure, and relaxing or resizing it with learned potentials"}, "values": {"filled_shells": {"La 5d": {"electrons_per_atom": 2.9, "centre_eV": -1.29, "lower_mark_eV": -3.3, "upper_mark_eV": -0.2}, "La 4f": {"electrons_per_atom": 0.1, "centre_eV": -0.93, "lower_mark_eV": -2.4, "upper_mark_eV": -0.1}, "Bi 6s": {"electrons_per_atom": 1.6, "centre_eV": -10.65, "lower_mark_eV": -10.7, "upper_mark_eV": -10.0}, "Bi 6p": {"electrons_per_atom": 3.6, "centre_eV": -2.18, "lower_mark_eV": -2.9, "upper_mark_eV": -1.2}}, "states_at_the_fermi_level_per_eV_per_atom": 0.61, "mean_states_per_eV_per_atom_in_ranges_from_the_fermi_level": {"−1.5 to 0 eV": 0.58, "−0.3 to 0 eV": 0.58, "0 to 0.3 eV": 0.47, "0 to 1.5 eV": 0.64}, "shares_at_the_fermi_level_percent": {"La 5d": 46, "La 4f": 3, "the rest": 50}, "states_at_the_fermi_level_per_eV_per_atom_of_its_element": {"La 5d": 1.42, "La 4f": 0.097, "Bi 6s": 0.009, "Bi 6p": 0.064}}, "ground_state": {"method": "r²SCAN", "program": "our DFT code", "energy_above_hull_meV_per_atom": 0, "magnetic_order": "none"}, "notes_on_the_results": {"notes": ["Within 1.5 eV of the Fermi level the density of states, per eV and atom and averaged over about 0.1 eV, is highest (1.10) at the upper end of that range. Within 1.5 eV of the Fermi level it is lowest (0.40) at −1.40 eV.", "The rest of the states lies in shells that aren't named, such as most elements' outer s, or in no orbital, as between the atoms. At the Fermi level it is so large that the named shells are a poor description. Most metals' empty p shells aren't projected on, so their neighbours' counts and shares take in part of that weight."]}, "run_times": {"this_property": ["Our DFT code, r²SCAN single point with density of states (30 atoms, 4×4×4 k-mesh, 8×8×8 k-mesh for the density of states): 32 s on 16 vCPUs (AMD EPYC)."]}}